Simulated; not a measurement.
{"reaction": "PtF6 + (CH3)3CNH2 → Pt((CH3)3CNH)F5 + HF", "what": "Protolysis in the gas: the (CH3)3CNH of (CH3)3CNH2 takes the place of F on Pt, and that leaves with its H.", "about": "One reaction of two uncharged molecules in the gas. The first is a precursor for atomic layer or chemical vapour deposition, a fragment of one or the product of its earlier exchanges, and the other a co-reactant, etchant, by-product or radical that it may meet. Such reactions run where doses overlap, and are only analogues of those on a surface. The reaction was listed by rule, so the same pair may react faster in another way, and its molecules may never have been made. Each is taken as a monomer, though some, such as BH3 and many of Al's, dimerise. Formulas show which atoms are joined, and no multiple bonds.", "method": {"program": "PySCF 2.15.1, in Gaussian basis sets with density fitting. Elements beyond Kr have scalar-relativistic core potentials, and lighter ones no relativity.", "search": "The learned potential OrbMol-v2 searched each molecule's shapes, conformers and spins. It sought the path from random guesses with the bonds half made, and by drawing the free molecules together, and followed each saddle down on both sides. Isomers of one complex are taken to interconvert freely.", "structures": "The lowest few forms of each molecule and the lowest path's saddles were relaxed in ωB97X-D3(BJ), in def2-TZVP with def2-SVP on C and H. So were that path's intermediates, and the reactants' complex and the deepest one where the potential binds them by over 34 kJ/mol, in one whole spin. That functional also gave the harmonic vibrations (by finite differences), the dipoles, the Mayer bond orders and the Hirshfeld charges, whose free atoms are spherical, spin-restricted Hartree–Fock ones.", "energies": "Single points on those structures in def2-TZVPD, with no counterpoise correction. ωB97M-V is the main method, and each molecule has the spin that is lowest in it. Open shells are unrestricted, and so is a singlet saddle, pair's complex or molecule with a partly filled d shell, where ωB97X-D3(BJ) finds that lower. Those states were tested for stability only in that functional, from which the others start. The d⁰ molecules of Cr, Ru and Os were tested too, unless a doubt says otherwise, but are taken as open shells only where all four functionals prefer that by 8 kJ/mol or more, since exact exchange favours it. Other singlet molecules are restricted and untested. r²SCAN has no exact exchange, and usually puts barriers too low. Spin–orbit coupling is left out, but for the levels of free O, OH and halogen atoms, which are from separate first-order PBE0 runs in our DFT code.", "thermal_terms": "Ideal gases at 1 bar, of rigid rotors with unscaled harmonic vibrations, each in one conformer. The entropy of modes under about 100 cm⁻¹ is damped by Grimme's formula. All the methods share these terms.", "rates": "Transition-state theory from the free reactants over each saddle, with Eckart's tunnelling. That is in series with their meeting, as hard spheres 5 Å across, and with the products' parting, by detailed balance with such a meeting (or for a single product, with its falling apart at kT/h). They're forward rates, in the limit of high pressure, with any complex in a steady state. An error of 10 kJ/mol changes one eightfold at 300 °C. The shared entropies' error can be tenfold too, and isn't in the spread."}, "known_errors": ["Against measurements on small molecules, ωB97M-V missed three of our five marks. Its reaction enthalpies are off by 7 kJ/mol on average (8%) in 27 cases with no transition metal, which passed, and by 20 (24%) in 14 with one, which missed. Its 16 rates of abstraction are off threefold on average, which passed. Its 12 other rates are off twentyfold, and their changes between like cases by 106%, which missed. The worst are its only two of transition metals: Ti(NMe2)4 with NH3 is ten million times too slow, for no known reason, and Fe(CO)4 with H2, which changes spin, 20,000 times too fast. Its 20 activation energies are off by 7 kJ/mol (42%), which missed. In that order CCSD(T), which lacks that Ti case, is off by 6%, 16%, elevenfold, eightfold and 21%. Four more cases have no calculated rate. Nearly all the rates are of silanes and germanes, and none is of Mo, W, Ru, Rh or Ir, nor of an exchange between centres, a silylation, an addition to an oxo or a transfer of O.", "In 47 random cases with a rate, most of them small, a separate search from other random starts gave one over ten times higher in 1 (2%), by 300,000 times, and over ten times lower in 2.", "DFT refines only the potential's lowest saddle for a stage, unless that fails. "], "caution": "Some of these results are doubtful; see the notes after them.", "molecules": {"PtF6": {"spin": "triplet", "other_spins_over_it_kJ_mol": {"singlet, as one determinant that mixes spins (⟨S²⟩ is 1.00 in ωB97M-V), so the pure spin's gap can be twice this": {"ωB97M-V": 18.5, "PW6B95-D3(BJ)": 15.6, "PBE0-D3(BJ)": 16.4, "r²SCAN-D4": 15.9}}, "reacting_bonds": ["Pt–F 1.82 Å, order 0.93"], "charges_e": ["Pt +1.05"], "dipole_D": 0.0, "symmetry_number": 24}, "(CH3)3CNH2": {"spin": "singlet", "reacting_bonds": ["H–N 1.02 Å, order 0.99"], "dipole_D": 1.29, "symmetry_number": 1}, "Pt((CH3)3CNH)F5": {"spin": "triplet", "reacting_bonds": ["Pt–N 1.99 Å, order 0.73"], "charges_e": ["Pt +0.89"], "dipole_D": 9.45, "symmetry_number": 1}, "HF": {"spin": "singlet", "reacting_bonds": ["H–F 0.93 Å, order 0.97"], "dipole_D": 1.9, "symmetry_number": 1}}, "reaction_enthalpy_at_298_K_kJ_mol": {"ωB97M-V": -269.2, "PW6B95-D3(BJ)": -254.5, "PBE0-D3(BJ)": -248.8, "r²SCAN-D4": -206.4, "range": "62.8 kJ/mol, 26% of their mean size", "signs": "agree"}, "of_which_zero_point_kJ_mol": -10.9, "reaction_entropy_at_298_K_J_mol_K": -2.0, "ωB97M-V_reaction_free_energy_at_1_bar_kJ_mol": {"100 °C": -267.9, "200 °C": -267.0, "300 °C": -266.3, "400 °C": -265.7}, "paths": [{"whole_spin": "triplet", "tries": 208, "path": "The lowest found. A lower one may exist.", "stages": [{"saddle_between": "the reactants' complex and the products' complex, by descents on the potential, whose saddle is like this one", "imaginary_mode_cm-1": "220i", "enthalpy_over_the_free_reactants_at_298_K_kJ_mol": {"ωB97M-V": -105.8, "PW6B95-D3(BJ)": -88.0, "PBE0-D3(BJ)": -78.5, "r²SCAN-D4": -46.0, "range": "59.8 kJ/mol, 75% of their mean size", "signs": "agree"}, "of_which_zero_point_kJ_mol": -6.7, "entropy_at_298_K_J_mol_K": -137.2, "parting": ["Pt–F 2.62 Å, order 0.17", "H–N 1.61 Å, order 0.12"], "forming": ["Pt–N 2.69 Å, order 0.17", "H–F 0.97 Å, order 0.84"], "charge_on_the_first_reactants_atoms_e": -0.37, "spin_on_them": 1.06, "structure_Å": "Pt 0.00 0.00 0.00; F 1.56 0.43 0.91; F -0.48 2.31 1.14; F -0.95 -0.27 1.57; F -1.54 -0.42 -0.98; F 0.93 0.20 -1.62; F 0.49 -1.79 0.03; C 0.03 2.52 -3.62; H -0.96 2.30 -4.07; H 0.62 1.60 -3.61; H 0.53 3.26 -4.27; C -0.12 3.09 -2.21; C -1.01 4.36 -2.24; H -1.14 4.78 -1.23; H -0.51 5.12 -2.87; H -2.00 4.15 -2.67; C 1.24 3.41 -1.58; H 1.12 3.80 -0.56; H 1.76 4.17 -2.18; H 1.87 2.51 -1.54; N -0.84 2.17 -1.36; H -1.62 1.72 -1.85; H -0.74 2.45 0.22"}], "lowest_complexes_found": [{"what": "the products' complex", "enthalpy_over_the_free_reactants_at_298_K_kJ_mol": {"ωB97M-V": -308.5, "PW6B95-D3(BJ)": -290.6, "PBE0-D3(BJ)": -287.7, "r²SCAN-D4": -246.4, "range": "62.1 kJ/mol, 22% of their mean size", "signs": "agree"}, "entropy_at_298_K_J_mol_K": -134.1, "parting": ["Pt–F 3.62 Å, order 0.00", "H–N 2.77 Å, order 0.00"], "forming": ["Pt–N 2.00 Å, order 0.71", "H–F 0.95 Å, order 0.89"], "charge_on_the_first_reactants_atoms_e": -0.48, "spin_on_them": 1.06}, {"what": "the reactants' complex", "enthalpy_over_the_free_reactants_at_298_K_kJ_mol": {"ωB97M-V": -254.8, "PW6B95-D3(BJ)": -234.6, "PBE0-D3(BJ)": -225.6, "r²SCAN-D4": -189.5, "range": "65.3 kJ/mol, 29% of their mean size", "signs": "agree"}, "entropy_at_298_K_J_mol_K": -132.2, "parting": ["Pt–F 1.97 Å, order 0.56", "H–N 1.06 Å, order 0.85"], "forming": ["Pt–N 3.30 Å, order 0.02", "H–F 1.55 Å, order 0.15"], "charge_on_the_first_reactants_atoms_e": -0.65, "spin_on_them": 1.03}]}], "rates": {"°C": [100, 200, 300, 400], "log10_rate_constant_cm3_per_molecule_and_s": {"ωB97M-V": [-9.5, -9.5, -9.4, -9.4], "PW6B95-D3(BJ)": [-9.5, -9.5, -9.4, -9.4], "PBE0-D3(BJ)": [-9.5, -9.5, -9.4, -9.4], "r²SCAN-D4": [-9.5, -9.5, -9.7, -10.0], "range": [0.0, 0.0, 0.3, 0.6]}, "ωB97M-V_log10_chance_per_collision": [0.0, 0.0, 0.0, 0.0], "ωB97M-V_limited_at_300_°C_by": "the reactants' meeting, so this is only a ceiling, and the need to line up can make the real rate far lower", "ωB97M-V_tunnelling_factor_at_the_highest_saddle": [1.0, 1.0, 1.0, 1.0]}, "doubts": ["An open 5d shell has strong spin–orbit coupling, which is left out, and can move these energies by tens of kJ/mol.", "Some of these results are doubtful; see the notes after them."], "notes_on_the_results": {"caution": ["No singlet minimum was found for Pt((CH3)3CNH)F5. In ωB97X-D3(BJ) every such start rearranged, the best to a form at least 213 kJ/mol lower, in which one C–C bond has parted and one C–H bond has parted and a new C–N bond has formed. So the values below are for a high-lying triplet, and not for what the pair would really form."], "doubts": ["In ωB97X-D3(BJ) Pt((CH3)3CNH)F5 has a singlet form at least 213 kJ/mol lower, in which one C–C bond has parted and one C–H bond has parted and a new C–N bond has formed, so it may not last.", "Its highest saddle lies below the free reactants in electronic energy, where transition-state theory overstates the rate. No barrier was sought on the way into the complex before it."]}, "run_times": ["search over shapes, conformers and spins, with the learned potential OrbMol-v2, 4 runs (2 to 21 atoms): 12 to 151 s each on 4 vCPUs (AMD EPYC, Intel Xeon).", "ωB97X-D3(BJ) relaxations and vibrations, and single points in four functionals, in PySCF, 2 runs (7 to 21 atoms): 3,921 to 4,288 s each on 16 vCPUs (AMD EPYC).", "ωB97X-D3(BJ) relaxations and vibrations, and single points in four functionals, in PySCF, 2 runs (2 to 16 atoms): 10 to 340 s each on 4 vCPUs (AMD EPYC).", "search for a reaction's path, with the learned potential OrbMol-v2, 2 runs (23 atoms): 1,032 to 1,227 s each on 16 vCPUs (AMD EPYC).", "ωB97X-D3(BJ) saddle search and vibrations, and single points in four functionals, in PySCF (23 atoms): 6,052 s on 16 vCPUs (AMD EPYC).", "ωB97X-D3(BJ) relaxation of a complex, its vibrations, and single points in four functionals, in PySCF, 2 runs (23 atoms): 6,886 to 8,140 s each on 16 vCPUs (AMD EPYC, Intel Xeon)."]}